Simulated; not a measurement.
{"material": "I4/mmm WSi₂(001) on Pmn2₁ Cu₂MgSiS₄(110)", "family": "metals on semiconductors and insulators", "design": {"substrate": "Cu2MgSiS4", "film": "WSi2", "fit": 1}, "method": "One abrupt interface between two stoichiometric slabs in vacuum, at 0 K, with the film strained to the substrate. Indices are on the axes of each space group's standard setting. Each crystal was relaxed beforehand in r²SCAN+rVV10 in VASP. The learned potential PET-MAD ranked its faces and endings, and with D3 chose the arrangement, and but for magnetic metals and some other magnets set the film's thinning and inner displacements and each slab's far face, which DFT holds as they are. r²SCAN+rVV10 in our DFT code (PAW, 480 eV, dipole correction) relaxed up to 6 Å on each side of the interface, and the same atoms of each slab alone, for up to three pairs of endings. The values are those of the pair with the highest work of separation less the cost of its two cuts, which is the potential's less what the bare slabs gain in DFT. Band edges are those of the unstrained bulk crystals in HSE06, plus any spin–orbit shift from r²SCAN in VASP, lined up by the atoms' potentials in each slab's middle, and followed to the interface along any field there.", "check_against_measurements": {"summary": "The barriers were compared with published measurements on 249 pairs, whatever face was measured and with a pair's two barriers related by its measured gap, and were 0.45 eV off for electrons and 0.53 for holes (root mean square), with the largest misses on wide gaps. Their differences between two substrates under one metal beat predicting none, though for electrons only narrowly without the gaps of over 5 eV, but those between two metals on one substrate didn't: they were 0.44 eV off against 0.38, though 70% of those measured at 0.2 eV or more had the right sign. The works were compared with those of 62 pairs, mostly from liquid drops on ceramics or glass and then raised by 28% (the median by which the solid metals' calculated surface energies exceed their liquids' measured surface tensions), and were 0.76 J/m² too high on average, most of all on nitrides, SiC and diamond, and their differences were worse than predicting none (1.04 against 0.54 J/m²). The dipole is unchecked. Where two metals' barriers were calculated to differ by 0.65 eV or more, the measured difference was typically a third of that, so a ranking of metals is the calculation's, and may not hold in real contacts. The 25 electron barriers that were calculated at 0.6 eV or less, with 1.5 eV or more for holes, were 0.5 eV too low on average. About a fifth of the library was added after this comparison: most of its magnets, ordered alloys and semimetals, every crystal of over 24 atoms, and those with Pr, Nd or a noble gas. Eleven electron barriers with those metals, seven of them Cr's, were then 0.77 eV off, or 0.43 without Cr on BN, which was 2.2 eV too low. Three more were stopped unfinished.", "properties": {"electron barrier": {"bar": "missed, with an error in a change of substrate of 0.63 eV, against a bar of 0.40 and 1.31 for predicting no change", "least_change_taken_as_resolved": "0.65 eV"}, "hole barrier": {"bar": "missed, with an error in a change of substrate of 0.80 eV, against a bar of 0.40 and 1.71 for predicting no change", "least_change_taken_as_resolved": "0.8 eV"}}, "failed": {"a barrier's change between two metals on one substrate": "an error of 0.44 eV, against a bar of 0.40 and 0.38 for predicting no change", "work of separation": "an error in a change of 1.04 J/m², against a bar of 0.45 and 0.54 for predicting no change"}}, "known_limit": "Against measurements of liquid metals on crystals with a gap, this method's works of separation did worse than predicting no change. They are those of ideal, clean faces, and can be many times the measured ones, above all on diamond, SiC and nitrides.", "warnings": ["Nothing tests how far the two crystals would react in time, or whether this interface could be grown. Other faces, endings or oxygen contents can give very different values."], "substrate": {"formula": "Cu2MgSiS4", "space_group": "Pmn2_1", "lattice_lengths_A": [7.507, 6.385, 6.154], "face": "(110)", "cells_in_the_ending": 1, "outer_planes_before_relaxing": "MgS, CuS at 0.4 Å, CuS at 1.2 Å, SiS at 1.7 Å", "on_the_relaxed_bare_face": "each element's outermost atom lies at a depth of 0.0 Å for S, 0.8 Å for Mg, 0.9 Å for Cu and 1.6 Å for Si", "hse06_gap_eV": 3.11, "r2scan_rvv10_gap_without_spin_orbit_coupling_eV": 2.24, "spin_orbit_coupling_included": true, "bare_ionisation_energy_eV": 5.81, "bare_electron_affinity_eV": 2.7}, "film": {"formula": "WSi2", "space_group": "I4/mmm", "lattice_lengths_A": [3.204, 3.204, 7.795], "face": "(001)", "cells_in_the_ending": 1, "outer_planes_before_relaxing": "Si, W at 1.3 Å, Si at 2.6 Å", "on_the_relaxed_bare_face": "each element's outermost atom lies at a depth of 0.0 Å for Si and 1.3 Å for W", "note": "The lattice lengths are the unstrained crystal's, and the bare levels the strained film's.", "bare_work_function_eV": 4.66}, "fit": "6 cells of WSi₂(001) on 1 of Cu₂MgSiS₄(110), with [100] along [001], in 60.6 Å² and 118 atoms; the film is strained by +2.5% and −4.0% in the plane and +0.3% along its normal", "values": {"electron_barrier_eV": 1.34, "hole_barrier_eV": 1.77, "work_of_separation_J_per_m2": 1.11, "shortest_distance_across_A": 2.26, "interface_dipole_eV": 0.62}, "standard_errors": {}, "definitions": {"electron_barrier_eV": "The substrate's conduction edge less the Fermi level.", "hole_barrier_eV": "The Fermi level less the substrate's valence edge.", "work_of_separation_J_per_m2": "The energy to part the interface into two relaxed slabs, with the film still strained.", "shortest_distance_across_A": "The shortest distance between an atom of the substrate and one of the film.", "interface_dipole_eV": "How far joining raises the film's levels against the substrate's, from where a common vacuum level puts them."}, "search": ["the learned potential PET-MAD, with D3's dispersion, relaxed 32 placings, and has a work of separation of 1.10 J/m² for this one", "Cu₂MgSiS₄ ends, before relaxing and in one cell of its face, in MgS, CuS at 0.4 Å, CuS at 1.2 Å, SiS at 1.7 Å", "WSi₂ ends, before relaxing and in one cell of its face, in Si, W at 1.3 Å, Si at 2.6 Å"], "other_endings": [], "bonding": "shortest distance across 2.26 Å (Si–Cu, the film's atom first); contacts within 1.17 times their covalent radii and 0.7 Å of both atoms' shortest: Si–Cu 3.3 per nm² at 2.26–2.31 Å, Si–S 3.3 per nm² at 2.26–2.42 Å, Si–Mg 1.6 per nm² at 2.51 Å", "structure": {"cell_A": [[6.154, 0.0, 0.0], [0.0, 9.855, 0.0], [0.0, 0.0, 44.8]], "symbols": "Mg S Cu S Cu S Si S S Si S Cu S Cu S Mg Mg S Cu S Cu S Si S S Si S Cu S Cu S Mg Mg S Cu S Cu S Si S S Si S Cu S Cu S Mg Mg S Cu S Cu S Si S S Si S Cu S Cu S Mg Si W Si Si W Si Si W Si Si W Si Si W Si Si W Si Si W Si Si W Si Si W Si Si W Si Si W Si Si W Si Si W Si Si W Si Si W Si Si W Si Si W Si Si W Si", "substrate_atoms": 64, "positions_from_the_learned_potential_A": [[5.86, 2.69, 7.87], [3.65, 2.24, 7.1], [2.94, 4.13, 8.04], [0.83, 4.79, 7.62], [5.84, 8.84, 8.9], [3.76, 8.83, 8.22], [3.1, 0.91, 8.68], [0.94, 0.84, 8.75], [4.08, 5.45, 9.43], [0.08, 5.38, 9.51], [0.88, 7.3, 9.93], [3.18, 7.52, 9.97], [3.84, 1.63, 10.6], [6.13, 1.81, 10.62], [0.67, 3.97, 11.04], [3.13, 3.94, 11.11], [0.04, 8.14, 12.06], [3.76, 8.08, 12.09], [3.07, 0.38, 12.4], [0.8, 0.58, 12.44], [6.15, 4.71, 13.11], [3.88, 4.77, 13.3], [3.12, 6.75, 13.64], [0.99, 6.68, 13.72], [4.06, 1.3, 14.25], [0.05, 1.23, 14.33], [0.8, 3.2, 14.67], [3.07, 3.27, 14.86], [3.88, 7.39, 15.53], [6.15, 7.59, 15.56], [0.69, 9.76, 15.88], [3.14, 9.7, 15.96], [0.06, 3.99, 16.87], [3.76, 3.93, 16.95], [3.07, 6.1, 17.27], [0.8, 6.3, 17.3], [6.15, 0.57, 17.97], [3.88, 0.64, 18.16], [3.12, 2.61, 18.5], [0.99, 2.54, 18.58], [4.06, 7.01, 19.11], [0.05, 6.94, 19.19], [0.8, 8.92, 19.53], [3.07, 8.98, 19.72], [3.88, 3.26, 20.39], [6.15, 3.46, 20.43], [0.65, 5.63, 20.8], [3.1, 5.54, 20.77], [0.09, 9.83, 21.68], [3.78, 9.63, 21.84], [3.1, 1.93, 22.13], [0.85, 2.31, 22.18], [6.15, 6.14, 23.02], [3.85, 6.24, 23.02], [3.09, 8.18, 23.28], [0.97, 8.2, 23.28], [4.08, 3.15, 23.81], [0.02, 3.03, 24.03], [0.79, 4.87, 24.81], [3.13, 4.97, 24.9], [3.91, 8.83, 25.17], [0.03, 8.99, 25.16], [0.64, 1.38, 25.28], [3.11, 1.29, 25.0], [0.54, 5.06, 37.7], [5.15, 6.71, 36.39], [0.53, 5.07, 35.15], [5.15, 6.71, 33.84], [0.53, 5.07, 32.55], [5.15, 6.7, 31.24], [0.53, 5.07, 29.94], [5.15, 6.7, 28.66], [0.52, 5.02, 27.37], [0.54, 1.78, 37.7], [5.15, 3.42, 36.39], [0.53, 1.78, 35.15], [5.15, 3.42, 33.84], [0.53, 1.78, 32.55], [5.14, 3.43, 31.25], [0.53, 1.79, 29.98], [5.15, 3.43, 28.69], [0.52, 1.78, 27.49], [0.54, 8.35, 37.7], [5.15, 0.14, 36.39], [0.53, 8.35, 35.15], [5.15, 0.14, 33.84], [0.53, 8.35, 32.55], [5.15, 0.13, 31.25], [0.54, 8.33, 29.91], [5.15, 0.13, 28.73], [0.57, 8.37, 27.3], [3.61, 5.06, 37.7], [2.07, 6.71, 36.39], [3.61, 5.07, 35.15], [2.07, 6.71, 33.84], [3.61, 5.07, 32.55], [2.07, 6.7, 31.24], [3.61, 5.08, 29.89], [2.06, 6.7, 28.66], [3.61, 5.06, 27.18], [3.61, 1.78, 37.7], [2.07, 3.42, 36.39], [3.61, 1.78, 35.15], [2.07, 3.42, 33.84], [3.61, 1.78, 32.55], [2.08, 3.43, 31.25], [3.61, 1.79, 29.94], [2.07, 3.43, 28.69], [3.66, 1.82, 27.4], [3.61, 8.35, 37.7], [2.07, 0.14, 36.39], [3.61, 8.35, 35.15], [2.07, 0.14, 33.84], [3.61, 8.35, 32.55], [2.07, 0.13, 31.25], [3.61, 8.33, 29.96], [2.07, 0.14, 28.72], [3.57, 8.34, 27.44]], "relaxed_positions_A": [[5.86, 2.69, 7.87], [3.65, 2.24, 7.1], [2.94, 4.13, 8.04], [0.83, 4.79, 7.62], [5.84, 8.84, 8.9], [3.76, 8.83, 8.22], [3.1, 0.91, 8.68], [0.94, 0.84, 8.75], [4.08, 5.45, 9.43], [0.08, 5.38, 9.51], [0.88, 7.3, 9.93], [3.18, 7.52, 9.97], [3.84, 1.63, 10.6], [6.13, 1.81, 10.62], [0.67, 3.97, 11.04], [3.13, 3.94, 11.11], [0.04, 8.14, 12.06], [3.76, 8.08, 12.09], [3.07, 0.38, 12.4], [0.8, 0.58, 12.44], [6.15, 4.71, 13.11], [3.88, 4.77, 13.3], [3.12, 6.75, 13.64], [0.99, 6.68, 13.72], [4.06, 1.3, 14.25], [0.05, 1.23, 14.33], [0.8, 3.2, 14.67], [3.07, 3.27, 14.86], [3.88, 7.39, 15.53], [6.15, 7.59, 15.56], [0.69, 9.76, 15.88], [3.14, 9.7, 15.96], [0.06, 3.99, 16.87], [3.76, 3.93, 16.95], [3.07, 6.1, 17.27], [0.8, 6.3, 17.3], [6.15, 0.57, 17.97], [3.88, 0.64, 18.16], [3.12, 2.61, 18.5], [0.99, 2.54, 18.58], [4.06, 7.01, 19.11], [0.05, 6.94, 19.19], [0.8, 8.92, 19.53], [3.07, 8.98, 19.72], [3.88, 3.26, 20.39], [6.15, 3.46, 20.43], [0.66, 5.63, 20.78], [3.11, 5.54, 20.81], [0.08, 9.82, 21.72], [3.78, 9.63, 21.82], [3.08, 1.93, 22.12], [0.84, 2.28, 22.19], [6.15, 6.16, 22.99], [3.86, 6.22, 23.04], [3.13, 8.18, 23.29], [0.99, 8.2, 23.29], [4.08, 3.12, 23.8], [0.03, 3.01, 24.05], [0.8, 4.86, 24.75], [3.14, 4.91, 24.96], [3.94, 8.84, 25.16], [0.07, 8.94, 25.19], [0.62, 1.37, 25.31], [3.1, 1.28, 25.03], [0.53, 5.08, 37.78], [5.14, 6.73, 36.48], [0.53, 5.08, 35.23], [5.14, 6.73, 33.92], [0.52, 5.08, 32.63], [5.14, 6.72, 31.31], [0.52, 5.09, 30.0], [5.14, 6.73, 28.7], [0.5, 5.08, 27.42], [0.53, 1.8, 37.78], [5.14, 3.44, 36.48], [0.53, 1.8, 35.23], [5.14, 3.44, 33.92], [0.52, 1.8, 32.63], [5.13, 3.45, 31.32], [0.53, 1.81, 30.05], [5.15, 3.45, 28.74], [0.52, 1.79, 27.53], [0.53, 8.37, 37.78], [5.14, 0.16, 36.48], [0.53, 8.37, 35.23], [5.14, 0.16, 33.92], [0.52, 8.37, 32.63], [5.14, 0.15, 31.32], [0.53, 8.36, 29.98], [5.14, 0.14, 28.78], [0.59, 8.37, 27.32], [3.61, 5.08, 37.78], [2.06, 6.73, 36.48], [3.6, 5.08, 35.23], [2.06, 6.73, 33.92], [3.6, 5.08, 32.63], [2.06, 6.72, 31.31], [3.61, 5.09, 29.95], [2.05, 6.72, 28.71], [3.64, 5.06, 27.21], [3.61, 1.8, 37.78], [2.06, 3.44, 36.48], [3.6, 1.8, 35.23], [2.06, 3.44, 33.92], [3.6, 1.8, 32.63], [2.07, 3.45, 31.31], [3.6, 1.81, 29.99], [2.06, 3.45, 28.75], [3.64, 1.87, 27.41], [3.61, 8.37, 37.78], [2.06, 0.16, 36.48], [3.6, 8.37, 35.23], [2.06, 0.16, 33.92], [3.6, 8.37, 32.63], [2.06, 0.15, 31.32], [3.6, 8.34, 30.03], [2.06, 0.16, 28.78], [3.56, 8.35, 27.5]], "largest_force_eV_per_A": 0.063}, "run_times": ["structure search with the learned potential PET-MAD and D3 (118 atoms): 233 s on 16 vCPUs (AMD EPYC).", "r²SCAN+rVV10 potentials and edges of a bulk crystal in our DFT code (16 atoms): 19 s on 16 vCPUs (Intel Xeon).", "HSE06 band edges of a bulk crystal in our DFT code (16 atoms): 22 s on 16 vCPUs (Intel Xeon).", "r²SCAN+rVV10 relaxation of a slab in our DFT code, 3 runs (54 to 118 atoms): 80 to 436 s each on 16 vCPUs (Intel Xeon).", "r²SCAN+rVV10 single point of a slab in our DFT code, 3 runs (54 to 118 atoms): 48 to 323 s each on 16 vCPUs (Intel Xeon)."]}